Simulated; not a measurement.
{"series": "Light impurities in TaC, at C vacancies", "what_changes": "the guest", "about": "These values are gathered from the members' own records, and the series may have further members that aren't given here. A pair of members is compared in the methods that have both. The methods disagree on it if two put it in opposite orders, each by more than any stated margin, and it's otherwise too close to tell if one is within that margin. Signs are counted likewise. A percentage is null where the mean size is within the margin. Agreement between methods doesn't show that they're right.", "quantities": [{"quantity": "the static solution energy from the guest's element, with the removed atom going to its own pure element, in eV", "methods_and_checks": ["Calculated in VASP, in an ideal crystal, at r²SCAN's structures, which began from learned potentials' searches. The other methods are single points. We found no sound measurement for this sort of guest and host, so these values are unchecked."], "members": [{"member": "H", "note": "The guest's element is taken as H₂ gas.", "r²SCAN": 0.72, "r²SCAN+rVV10": 0.72, "PBEsol": 0.29, "RPBE": 0.67}, {"member": "He", "note": "The guest's element is taken as He gas.", "r²SCAN": 4.44, "r²SCAN+rVV10": 4.49, "PBEsol": 4.17, "RPBE": 4.4}, {"member": "B", "note": "The guest's element is taken as α-rhombohedral B.", "r²SCAN": -0.04, "r²SCAN+rVV10": -0.03, "PBEsol": -0.01, "RPBE": -0.06}, {"member": "N", "note": "The guest's element is taken as N₂ gas.", "r²SCAN": -0.79, "r²SCAN+rVV10": -0.91, "PBEsol": -0.92, "RPBE": -0.24}, {"member": "O", "note": "The guest's element is taken as O₂ gas.", "r²SCAN": -2.46, "r²SCAN+rVV10": -2.54, "PBEsol": -2.33, "RPBE": -1.82}, {"member": "F", "note": "The guest's element is taken as F₂ gas.", "r²SCAN": -1.69, "r²SCAN+rVV10": -1.7, "PBEsol": -1.36, "RPBE": -1.08}, {"member": "P", "note": "The guest's element is taken as P₂ gas, which is not its standard state. Its own record lists a doubt.", "r²SCAN": 1.22, "r²SCAN+rVV10": 1.06, "PBEsol": 0.95, "RPBE": 1.49}, {"member": "S", "note": "The guest's element is taken as S₂ gas, which is not its standard state. Its own record lists a doubt.", "r²SCAN": 1.03, "r²SCAN+rVV10": 0.86, "PBEsol": 0.78, "RPBE": 1.41}, {"member": "Cl", "note": "The guest's element is taken as Cl₂ gas. Its own record lists a doubt.", "r²SCAN": 3.14, "r²SCAN+rVV10": 3.0, "PBEsol": 3.09, "RPBE": 3.65}, {"member": "Ar", "note": "The guest's element is taken as Ar gas. Its own record lists a doubt.", "r²SCAN": 9.77, "r²SCAN+rVV10": 9.66, "PBEsol": 9.47, "RPBE": 10.09}, {"member": "Br", "note": "The guest's element is taken as Br₂ gas, which is not its standard state. Its own record lists a doubt.", "r²SCAN": 5.41, "r²SCAN+rVV10": 5.25, "PBEsol": 5.18, "RPBE": 5.78}, {"member": "I", "note": "The guest's element is taken as I₂ gas, which is not its standard state. Its own record lists a doubt.", "r²SCAN": 9.44, "r²SCAN+rVV10": 9.23, "PBEsol": 8.83, "RPBE": 9.41}], "agreement": {"margin": 0.03, "all methods": {"on_each_member's_sign": {"agree": 11, "disagree": 0, "too_close_to_tell": 1}, "on_each_pair's_order": {"agree": 66, "disagree": 0}}, "r²SCAN+rVV10 against r²SCAN": {"on_each_member's_sign": {"agree": 11, "disagree": 0, "too_close_to_tell": 1}, "on_each_pair's_order": {"agree": 66, "disagree": 0}, "mean_difference": -0.0917, "mean_absolute_difference_as_percent_of_the_mean_size": 3.0, "mean_absolute_difference_in_changes_between_members_as_percent_of_their_mean_size": 2.1}, "PBEsol against r²SCAN": {"on_each_member's_sign": {"agree": 11, "disagree": 0, "too_close_to_tell": 1}, "on_each_pair's_order": {"agree": 66, "disagree": 0}, "mean_difference": -0.171, "mean_absolute_difference_as_percent_of_the_mean_size": 7.5, "mean_absolute_difference_in_changes_between_members_as_percent_of_their_mean_size": 6.2}, "RPBE against r²SCAN": {"on_each_member's_sign": {"agree": 12, "disagree": 0}, "on_each_pair's_order": {"agree": 66, "disagree": 0}, "mean_difference": 0.293, "mean_absolute_difference_as_percent_of_the_mean_size": 9.4, "mean_absolute_difference_in_changes_between_members_as_percent_of_their_mean_size": 6.7}}}, {"quantity": "the static binding energy of an interstitial guest to the vacancy, positive where they attract, in eV", "methods_and_checks": ["Calculated in VASP, in an ideal crystal, at r²SCAN's structures, which began from learned potentials' searches. The other methods are single points. We found no sound measurement for this sort of guest and host, so these values are unchecked."], "members": [{"member": "H", "r²SCAN": 1.98, "r²SCAN+rVV10": 2.03, "PBEsol": 2.14, "RPBE": 1.98}, {"member": "He", "r²SCAN": 2.04, "r²SCAN+rVV10": 2.04, "PBEsol": 2.12, "RPBE": 2.06}, {"member": "B", "r²SCAN": 4.57, "r²SCAN+rVV10": 4.64, "PBEsol": 4.08, "RPBE": 4.18}, {"member": "N", "r²SCAN": 5.23, "r²SCAN+rVV10": 5.34, "PBEsol": 5.2, "RPBE": 4.89}, {"member": "O", "r²SCAN": 5.0, "r²SCAN+rVV10": 5.06, "PBEsol": 4.86, "RPBE": 4.69}, {"member": "F", "r²SCAN": 4.8, "r²SCAN+rVV10": 4.87, "PBEsol": 4.63, "RPBE": 4.52}, {"member": "P", "note": "Its own record lists a doubt.", "r²SCAN": 5.52, "r²SCAN+rVV10": 5.61, "PBEsol": 5.27, "RPBE": 5.12}, {"member": "S", "note": "Its own record lists a doubt.", "r²SCAN": 5.89, "r²SCAN+rVV10": 6.0, "PBEsol": 5.84, "RPBE": 5.52}, {"member": "Cl", "note": "Its own record lists a doubt.", "r²SCAN": 5.51, "r²SCAN+rVV10": 5.62, "PBEsol": 5.53, "RPBE": 5.19}, {"member": "Ar", "note": "Its own record lists a doubt.", "r²SCAN": 4.96, "r²SCAN+rVV10": 5.06, "PBEsol": 4.85, "RPBE": 4.67}, {"member": "Br", "note": "Its own record lists a doubt.", "r²SCAN": 5.59, "r²SCAN+rVV10": 5.69, "PBEsol": 5.57, "RPBE": 5.24}, {"member": "I", "note": "Its own record lists a doubt.", "r²SCAN": 5.33, "r²SCAN+rVV10": 5.45, "PBEsol": 5.35, "RPBE": 5.0}], "agreement": {"margin": 0.03, "all methods": {"on_each_member's_sign": {"agree": 12, "disagree": 0}, "on_each_pair's_order": {"agree": 62, "disagree": 1, "too_close_to_tell": 3}}, "r²SCAN+rVV10 against r²SCAN": {"on_each_member's_sign": {"agree": 12, "disagree": 0}, "on_each_pair's_order": {"agree": 63, "disagree": 0, "too_close_to_tell": 3}, "mean_difference": 0.0825, "mean_absolute_difference_as_percent_of_the_mean_size": 1.8, "mean_absolute_difference_in_changes_between_members_as_percent_of_their_mean_size": 2.9}, "PBEsol against r²SCAN": {"on_each_member's_sign": {"agree": 12, "disagree": 0}, "on_each_pair's_order": {"agree": 62, "disagree": 1, "too_close_to_tell": 3}, "mean_difference": -0.0817, "mean_absolute_difference_as_percent_of_the_mean_size": 2.7, "mean_absolute_difference_in_changes_between_members_as_percent_of_their_mean_size": 14.5}, "RPBE against r²SCAN": {"on_each_member's_sign": {"agree": 12, "disagree": 0}, "on_each_pair's_order": {"agree": 64, "disagree": 0, "too_close_to_tell": 2}, "mean_difference": -0.28, "mean_absolute_difference_as_percent_of_the_mean_size": 6.0, "mean_absolute_difference_in_changes_between_members_as_percent_of_their_mean_size": 10.6}}}]}